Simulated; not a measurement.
{"material": "amorphous Si₈₁Sc₁₉ oxide", "family": "silicate, aluminate and oxynitride glasses", "design": {"Al": 0, "Mg": 0, "Sr": 0, "La": 0, "Y": 0, "Sc": 19, "Ta": 0, "Ti": 0, "nitrogen": 0}, "nominal_atomic_percent": {"Si": 27.88, "Sc": 6.54, "O": 65.58}, "method": "One small cell of this glass, which a learned potential quenched from the melt. r²SCAN in the DFT code relaxed the atoms without spin, in a cell whose volume the potential had set, and HSE06 was run on the result. A gap lies between a cell's highest filled and lowest empty levels at Γ, so tail and defect states count. The formation energy is from the elements' crystals and O₂ and N₂ molecules, with no correction. The quench is many orders of magnitude faster than any real melt's, and the glass has no hydrogen or pores, so a deposited film may be denser or lighter. This composition may crystallise or unmix when it is really melted.", "check_against_measurements": "None of these values has been checked against measurements.", "atoms_in_the_cell": {"O": 52, "Sc": 4, "Si": 23}, "shows_crystalline_order": false, "formation_energy_ev_per_atom": -2.976, "r2scan_gap_ev": 4.097, "hse06_gap_ev": 5.507, "relaxation": {"converged": true, "steps": 5, "energy_change_ev": -0.081, "largest_force_left_ev_per_angstrom": 0.05}, "structure_from_the_learned_potential": {"cubic_cell_side_angstrom": 10.546, "positions_angstrom": {"O": [[1.691, 1.046, 0.951], [0.384, 9.467, 0.493], [3.233, 6.463, 1.211], [9.862, 7.709, 9.531], [7.873, 5.71, 5.606], [2.069, 6.711, 3.535], [0.476, 10.484, 4.477], [6.562, 8.799, 9.857], [8.698, 0.214, 3.334], [0.242, 6.932, 1.289], [1.709, 4.204, 1.397], [6.545, 3.993, 1.958], [5.248, 6.524, 6.274], [4.278, 5.087, 8.239], [7.862, 5.333, 0.279], [2.546, 4.66, 5.708], [5.989, 0.487, 8.337], [5.054, 10.133, 4.137], [6.222, 9.099, 2.035], [6.934, 0.973, 5.197], [6.575, 6.283, 8.613], [10.487, 4.009, 6.678], [7.786, 2.904, 3.807], [9.455, 1.916, 5.27], [6.311, 3.793, 9.274], [1.795, 8.198, 8.401], [0.381, 3.426, 9.301], [4.296, 7.709, 3.301], [4.183, 2.38, 8.559], [8.791, 9.604, 5.567], [8.362, 9.989, 8.152], [1.436, 2.256, 5.514], [4.011, 4.459, 2.717], [8.569, 8.471, 1.134], [0.05, 0.323, 7.017], [0.563, 5.89, 8.218], [9.227, 3.244, 1.257], [10.153, 8.196, 7.105], [7.52, 0.228, 0.116], [6.533, 7.738, 4.356], [9.911, 8.171, 3.623], [2.401, 9.054, 2.084], [5.127, 2.363, 3.796], [3.007, 9.499, 10.273], [0.328, 4.532, 4.302], [3.512, 10.288, 7.908], [4.584, 1.306, 6.175], [4.326, 7.799, 8.446], [8.736, 5.262, 2.881], [5.683, 5.075, 4.308], [4.027, 4.11, 0.09], [8.701, 4.663, 8.415]], "Sc": [[8.911, 4.241, 4.767], [0.543, 2.782, 0.634], [10.535, 6.363, 3.105], [3.598, 5.759, 4.556]], "Si": [[8.192, 1.44, 4.307], [3.183, 8.937, 8.763], [5.371, 1.064, 4.795], [0.314, 1.101, 5.604], [3.18, 4.799, 1.283], [0.361, 7.47, 8.337], [9.631, 9.63, 4.152], [10.313, 4.463, 8.261], [7.224, 9.259, 0.773], [7.1, 10.205, 9.143], [10.042, 8.119, 0.534], [8.145, 4.388, 1.609], [4.678, 3.805, 9.181], [7.396, 5.03, 9.302], [5.581, 8.741, 3.47], [6.483, 6.314, 5.157], [9.464, 9.658, 7.032], [2.9, 7.559, 2.397], [1.877, 10.01, 0.819], [5.099, 6.466, 7.949], [5.514, 3.825, 3.166], [1.16, 3.88, 5.561], [4.548, 0.991, 7.768]]}}, "structure_relaxed_by_dft": {"cubic_cell_side_angstrom": 10.546, "positions_angstrom": {"O": [[1.687, 1.049, 0.951], [0.383, 9.457, 0.493], [3.212, 6.45, 1.186], [9.856, 7.7, 9.546], [7.845, 5.704, 5.624], [2.074, 6.679, 3.51], [0.485, 10.507, 4.491], [6.586, 8.794, 9.858], [8.72, 0.219, 3.332], [0.239, 6.914, 1.302], [1.703, 4.192, 1.403], [6.529, 3.984, 1.945], [5.24, 6.534, 6.275], [4.28, 5.08, 8.24], [7.855, 5.342, 0.288], [2.536, 4.675, 5.686], [6.003, 0.484, 8.351], [5.065, 10.126, 4.126], [6.219, 9.099, 2.021], [6.945, 0.97, 5.182], [6.577, 6.274, 8.598], [10.493, 4.025, 6.699], [7.799, 2.903, 3.783], [9.456, 1.926, 5.266], [6.316, 3.795, 9.285], [1.793, 8.22, 8.41], [0.393, 3.446, 9.311], [4.284, 7.704, 3.259], [4.197, 2.371, 8.553], [8.809, 9.634, 5.568], [8.377, 9.989, 8.175], [1.438, 2.272, 5.543], [4.0, 4.454, 2.711], [8.572, 8.449, 1.145], [0.05, 0.34, 7.035], [0.575, 5.905, 8.222], [9.234, 3.266, 1.254], [10.159, 8.213, 7.112], [7.546, 0.216, 0.126], [6.517, 7.728, 4.343], [9.936, 8.193, 3.628], [2.379, 9.038, 2.074], [5.137, 2.357, 3.8], [3.015, 9.506, 10.276], [0.305, 4.52, 4.305], [3.53, 10.28, 7.91], [4.599, 1.29, 6.175], [4.324, 7.792, 8.448], [8.704, 5.278, 2.892], [5.664, 5.069, 4.309], [4.02, 4.095, 0.08], [8.708, 4.681, 8.438]], "Sc": [[8.883, 4.236, 4.751], [0.541, 2.78, 0.621], [10.505, 6.375, 3.106], [3.572, 5.739, 4.516]], "Si": [[8.207, 1.441, 4.296], [3.186, 8.938, 8.777], [5.389, 1.053, 4.791], [0.314, 1.115, 5.624], [3.162, 4.789, 1.266], [0.357, 7.486, 8.347], [9.653, 9.647, 4.156], [10.32, 4.483, 8.282], [7.237, 9.249, 0.77], [7.117, 10.203, 9.161], [10.044, 8.111, 0.545], [8.138, 4.385, 1.613], [4.689, 3.797, 9.178], [7.396, 5.036, 9.312], [5.565, 8.726, 3.449], [6.469, 6.306, 5.155], [9.47, 9.672, 7.039], [2.88, 7.547, 2.362], [1.871, 10.016, 0.813], [5.099, 6.458, 7.954], [5.509, 3.822, 3.163], [1.138, 3.892, 5.566], [4.567, 0.979, 7.773]]}}, "run_times": ["a learned potential's quench at 7 K/ps in LAMMPS, 4 melts to a run, 4 runs (398 to 401 atoms): 3,461 to 4,373 s each on 4 vCPUs (AMD EPYC).", "a learned potential's quench of 6 small cells in LAMMPS (81 atoms): 253 s on 4 vCPUs (AMD EPYC).", "r²SCAN relaxation, 6 runs (79 to 81 atoms): 46 to 126 s each on 16 vCPUs (Intel Xeon).", "r²SCAN single point, 6 runs (79 to 81 atoms): 7 to 15 s each on 16 vCPUs (Intel Xeon).", "HSE06 single point, 6 runs (79 to 81 atoms): 18 to 30 s each on 16 vCPUs (AMD EPYC, Intel Xeon)."]}